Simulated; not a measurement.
{"series": "Adsorption of the methylaluminium chlorides on hydroxylated α-Al₂O₃(0001), with 5.1 terminal OH and 5.1 bridging OH per nm²", "what_changes": "the number of Cl", "about": "These values are gathered from the members' own records, and the series may have further members that aren't given here. A pair of members is compared in the methods that have both. The methods disagree on it if two put it in opposite orders, each by more than any stated margin, and it's otherwise too close to tell if one is within that margin. Signs are counted likewise. A percentage is null where the mean size is within the margin. Agreement between methods doesn't show that they're right.", "quantities": [{"quantity": "adsorption energy, in eV", "methods_and_checks": ["Plane-wave PAW DFT, with one adsorbate in a periodic slab's cell. A learned potential proposed the poses, r²SCAN+rVV10 relaxed the best, and the other functionals took its lowest structure, which they relaxed again on metals and left as it was elsewhere, so another form may be lower in them. Each value is for the lowest structure found in which the adsorbate stays whole, counted from the clean slab and the free adsorbate, and is negative for binding. A member that reacted in every start, or in effect in its lowest structure, is missing. Reactions weren't searched for and no barrier was calculated, so a member with no remark on a lower product may be only metastable too. Members can also differ in their cell, as each one's coverage shows, and unlike surfaces in their slab's thickness and in how fully they're ended."], "members": [{"member": "AlMe3", "note": "0.7 per nm²; Al bonded to the surface's O at 1.91 Å, with 1 O–H bond of the slab opened; counted from the monomer, though its vapour can be largely dimers; its class is unchecked against measurements", "r²SCAN+rVV10": -1.6, "rev-vdW-DF2": -1.37, "RPBE-D3": -1.34, "HSE06-D3": -1.57, "ωB97M-V": -1.57}, {"member": "AlMe2Cl", "note": "0.7 per nm²; Al bonded to the surface's O at 1.88 Å, hydrogen-bonded; counted from the monomer, though its vapour can be largely dimers; its class is unchecked against measurements", "r²SCAN+rVV10": -1.89, "rev-vdW-DF2": -1.64, "RPBE-D3": -1.57, "HSE06-D3": -1.94, "ωB97M-V": -1.85}, {"member": "AlCl3", "note": "0.7 per nm²; Al bonded to the surface's O at 1.86 Å, with 1 Al–O and 2 O–H bonds of the slab opened, reaching below the outermost atoms; counted from the monomer, though its vapour can be largely dimers; its class is unchecked against measurements", "r²SCAN+rVV10": -2.65, "rev-vdW-DF2": -2.37, "RPBE-D3": -2.02, "HSE06-D3": -2.78, "ωB97M-V": -2.63}], "agreement": {"margin": 0.05, "all methods": {"on_each_member's_sign": {"agree": 3, "disagree": 0}, "on_each_pair's_order": {"agree": 3, "disagree": 0}}, "rev-vdW-DF2 against r²SCAN+rVV10": {"on_each_member's_sign": {"agree": 3, "disagree": 0}, "on_each_pair's_order": {"agree": 3, "disagree": 0}, "mean_difference": 0.253, "mean_absolute_difference_as_percent_of_the_mean_size": 12.4, "mean_absolute_difference_in_changes_between_members_as_percent_of_their_mean_size": 4.8}, "RPBE-D3 against r²SCAN+rVV10": {"on_each_member's_sign": {"agree": 3, "disagree": 0}, "on_each_pair's_order": {"agree": 3, "disagree": 0}, "mean_difference": 0.403, "mean_absolute_difference_as_percent_of_the_mean_size": 19.7, "mean_absolute_difference_in_changes_between_members_as_percent_of_their_mean_size": 35.2}, "HSE06-D3 against r²SCAN+rVV10": {"on_each_member's_sign": {"agree": 3, "disagree": 0}, "on_each_pair's_order": {"agree": 3, "disagree": 0}, "mean_difference": -0.05, "mean_absolute_difference_as_percent_of_the_mean_size": 3.4, "mean_absolute_difference_in_changes_between_members_as_percent_of_their_mean_size": 15.2}, "ωB97M-V against r²SCAN+rVV10": {"on_each_member's_sign": {"agree": 3, "disagree": 0}, "on_each_pair's_order": {"agree": 3, "disagree": 0}, "mean_difference": 0.03, "mean_absolute_difference_as_percent_of_the_mean_size": 1.5, "mean_absolute_difference_in_changes_between_members_as_percent_of_their_mean_size": 1.9}}}]}